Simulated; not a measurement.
{"formula": "Rb3LiPtO4", "space_group": "C2/c", "property": "orbital make-up of the electronic states", "method": {"name": "r²SCAN, with Löwdin's projections of the states", "program": "our DFT code", "known_error": "In our tests on 61 crystals, our DFT code and VASP agreed within 0.05 eV on a centre and 1 point on a share nine times in ten, but another choice of orbitals often changes a share by 10 to 60% of itself, and typically moves a centre by 0.1 eV, or by 0.3 for an early metal's d and 0.7 for a metal's p."}, "notes": ["Our DFT code projects the states on free atoms' orbitals, made orthogonal by Löwdin's method, and our own script averages over energy, so counts and shares are approximate.", "A shell's centre is the mean energy of the middle 80% of its filled states, over all its element's atoms, and its marks are the means around their 10% and 90% points. Its count includes its share of the bonds, so a formally empty shell has one too.", "What a shell has below the lowest energy that is counted, as in the 2s bands of N, O and F, is left out, so its count can be short.", "Energies are from the valence-band top, and states are counted down to −12 eV, or −17 for Rb 4p. A shell may have gaps between its marks, so its centre is a mean and needn't be a level. Weight in a distant band can pull a mark far out, and the centre too.", "The shares of the highest filled and the lowest empty state are means over any states that are degenerate with them. Those within 0.3 eV can differ, since a flatter band nearby can outweigh that state.", "The rest of the states lies in shells that aren't named, such as most elements' outer s, or in no orbital, as between the atoms. Most metals' empty p shells aren't projected on, so their neighbours' counts and shares take in part of that weight.", "These states are calculated without spin–orbit coupling, which would split Pt 5d and Rb 4p.", "The remaining notes are on the crystal's structure and ground state.", "The magnetic orders were compared without spin–orbit coupling, which is strong on Pt, and can change which is lowest.", "r²SCAN can choose the wrong magnetic order, or give one to a crystal that really has none."], "caution": "The crystal's structure or ground state is in some doubt; see the notes after the results.", "values": {"filled_shells": {"Rb 4p": {"electrons_per_atom": 5.9, "centre_eV": -10.95, "lower_mark_eV": -11.4, "upper_mark_eV": -10.6}, "Pt 5d": {"electrons_per_atom": 7.7, "centre_eV": -4.23, "lower_mark_eV": -6.3, "upper_mark_eV": -0.8}, "O 2p": {"electrons_per_atom": 5.1, "centre_eV": -2.7, "lower_mark_eV": -5.7, "upper_mark_eV": -0.8}}, "shares_within_0.3_eV_of_the_valence_band_top_percent": {"O 2p": 67, "Pt 5d": 28, "the rest": 4}, "shares_within_0.3_eV_of_the_conduction_band_bottom_percent": {"O 2p": 55, "Pt 5d": 40, "the rest": 5}, "shares_of_the_highest_filled_state_percent": {"O 2p": 66, "Pt 5d": 30, "the rest": 4}, "shares_of_the_lowest_empty_state_percent": {"O 2p": 57, "Pt 5d": 38, "the rest": 5}}, "structure": {"cell": {"a": 10.89, "b": 10.127, "c": 6.081, "beta": 105.13}, "sites": [["Rb", "4e", 0, 0.0921, 0.25], ["Rb", "8f", 0.1607, 0.4089, 0.4838], ["Li", "4e", 0, 0.7738, 0.25], ["Pt", "4c", 0.25, 0.25, 0], ["O", "8f", 0.0931, 0.3223, 0.0202], ["O", "8f", 0.1544, 0.1406, 0.7394]], "relaxed_in": "r²SCAN", "starting_structure": "a guess, made by putting other elements into another crystal's structure, and relaxing or resizing it with learned potentials"}, "ground_state": {"method": "r²SCAN", "program": "our DFT code", "energy_above_hull_meV_per_atom": 0, "magnetic_order": "antiferromagnetic", "kind_of_order_is_decided_in_this_method": false}, "notes_on_the_results": {"notes": ["The highest energy at which Rb 4p holds most of the states is −10.52 eV, and the next band begins 3.95 eV above that.", "The remaining notes are on the crystal's structure and ground state.", "The magnetic order is undecided, since the lowest states are too close to rank with confidence.", "The gap depends on the order: in r²SCAN and on the same k-points, another state, with a net moment of 2.0 μB per formula unit, has a gap that is 0.16 eV narrower.", "Without a U, the gap in r²SCAN of a compound with moments on an open d shell can be several times too narrow."]}, "run_times": {"this_property": ["Our DFT code, r²SCAN single point with density of states (18 atoms, 80 k-points, 640-point k-mesh for the density of states, spin-polarised): 2.1 min on 16 vCPUs (AMD EPYC)."]}}